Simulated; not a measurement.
{"reaction": "Ir(acac)3 + CH3 → Ir(CH3C(O)CHC(CH2)O)(acac)2 + CH4", "what": "Abstraction in the gas: CH3 takes H from C.", "abbreviations": {"acac": "acetylacetonate, C5H7O2"}, "about": "One reaction of two uncharged molecules in the gas. The first is a precursor for atomic layer or chemical vapour deposition, a fragment of one or the product of its earlier exchanges, and the other a co-reactant, etchant, by-product or radical that it may meet. Such reactions run where doses overlap, and are only analogues of those on a surface. The reaction was listed by rule, so the same pair may react faster in another way, and its molecules may never have been made. Each is taken as a monomer, though some, such as BH3 and many of Al's, dimerise. Formulas show which atoms are joined, and no multiple bonds.", "method": {"program": "PySCF 2.15.1, in Gaussian basis sets with density fitting. Elements beyond Kr have scalar-relativistic core potentials, and lighter ones no relativity.", "search": "The learned potential OrbMol-v2 searched each molecule's shapes, conformers and spins. It sought the path from random guesses with the bonds half made, and by drawing the free molecules together, and followed each saddle down on both sides. Isomers of one complex are taken to interconvert freely.", "structures": "The lowest few forms of each molecule and the lowest path's saddles were relaxed in ωB97X-D3(BJ), in def2-TZVP with def2-SVP on C and H. So were that path's intermediates, and the reactants' complex and the deepest one where the potential binds them by over 34 kJ/mol, in one whole spin. That functional also gave the harmonic vibrations (by finite differences), the dipoles, the Mayer bond orders and the Hirshfeld charges, whose free atoms are spherical, spin-restricted Hartree–Fock ones.", "energies": "Single points on those structures in def2-TZVPD, with no counterpoise correction. ωB97M-V is the main method, and each molecule has the spin that is lowest in it. Open shells are unrestricted, and so is a singlet saddle, pair's complex or molecule with a partly filled d shell, where ωB97X-D3(BJ) finds that lower. Those states were tested for stability only in that functional, from which the others start. The d⁰ molecules of Cr, Ru and Os were tested too, unless a doubt says otherwise, but are taken as open shells only where all four functionals prefer that by 8 kJ/mol or more, since exact exchange favours it. Other singlet molecules are restricted and untested. r²SCAN has no exact exchange, and usually puts barriers too low. Spin–orbit coupling is left out, but for the levels of free O, OH and halogen atoms, which are from separate first-order PBE0 runs in our DFT code.", "thermal_terms": "Ideal gases at 1 bar, of rigid rotors with unscaled harmonic vibrations, each in one conformer. The entropy of modes under about 100 cm⁻¹ is damped by Grimme's formula. All the methods share these terms.", "rates": "Transition-state theory from the free reactants over each saddle, with Eckart's tunnelling. That is in series with their meeting, as hard spheres 5 Å across, and with the products' parting, by detailed balance with such a meeting (or for a single product, with its falling apart at kT/h). They're forward rates, in the limit of high pressure, with any complex in a steady state. An error of 10 kJ/mol changes one eightfold at 300 °C. The shared entropies' error can be tenfold too, and isn't in the spread."}, "known_errors": ["Against measurements on small molecules, ωB97M-V missed three of our five marks. Its reaction enthalpies are off by 7 kJ/mol on average (8%) in 27 cases with no transition metal, which passed, and by 20 (24%) in 14 with one, which missed. Its 16 rates of abstraction are off threefold on average, which passed. Its 12 other rates are off twentyfold, and their changes between like cases by 106%, which missed. The worst are its only two of transition metals: Ti(NMe2)4 with NH3 is ten million times too slow, for no known reason, and Fe(CO)4 with H2, which changes spin, 20,000 times too fast. Its 20 activation energies are off by 7 kJ/mol (42%), which missed. In that order CCSD(T), which lacks that Ti case, is off by 6%, 16%, elevenfold, eightfold and 21%. Four more cases have no calculated rate. Nearly all the rates are of silanes and germanes, and none is of Mo, W, Ru, Rh or Ir, nor of an exchange between centres, a silylation, an addition to an oxo or a transfer of O.", "In 47 random cases with a rate, most of them small, a separate search from other random starts gave one over ten times higher in 1 (2%), by 300,000 times, and over ten times lower in 2.", "DFT refines only the potential's lowest saddle for a stage, unless that fails. "], "molecules": {"Ir(acac)3": {"spin": "singlet", "reacting_bonds": ["C–H 1.10 Å, order 0.96"], "charges_e": ["Ir +0.36", "C -0.11"], "dipole_D": 0.0, "symmetry_number": 6}, "CH3": {"spin": "doublet", "dipole_D": 0.0, "symmetry_number": 6}, "Ir(CH3C(O)CHC(CH2)O)(acac)2": {"spin": "doublet", "charges_e": ["Ir +0.37"], "dipole_D": 0.29, "symmetry_number": 1}, "CH4": {"spin": "singlet", "reacting_bonds": ["C–H 1.10 Å, order 1.00"], "dipole_D": 0.0, "symmetry_number": 12}}, "reaction_enthalpy_at_298_K_kJ_mol": {"ωB97M-V": -43.1, "PW6B95-D3(BJ)": -53.2, "PBE0-D3(BJ)": -48.8, "r²SCAN-D4": -53.3, "range": "10.2 kJ/mol, 21% of their mean size", "signs": "agree"}, "of_which_zero_point_kJ_mol": 4.9, "reaction_entropy_at_298_K_J_mol_K": 1.6, "ωB97M-V_reaction_free_energy_at_1_bar_kJ_mol": {"100 °C": -43.9, "200 °C": -44.4, "300 °C": -44.9, "400 °C": -45.3}, "paths": [{"whole_spin": "doublet", "tries": 224, "path": "The lowest found. A lower one may exist.", "stages": [{"saddle_between": "the reactants' complex and the products' complex, by descents on the potential, whose saddle is like this one", "imaginary_mode_cm-1": "1705i", "enthalpy_over_the_free_reactants_at_298_K_kJ_mol": {"ωB97M-V": 37.8, "PW6B95-D3(BJ)": 26.7, "PBE0-D3(BJ)": 21.4, "r²SCAN-D4": 19.6, "range": "18.2 kJ/mol, 69% of their mean size", "signs": "agree"}, "of_which_zero_point_kJ_mol": -1.8, "entropy_at_298_K_J_mol_K": -133.0, "parting": ["C–H 1.30 Å, order 0.56"], "forming": ["C–H 1.40 Å, order 0.49"], "charge_on_the_first_reactants_atoms_e": -0.01, "spin_on_them": 0.46, "structure_Å": "Ir 0.00 0.00 0.00; C -0.93 1.49 3.90; H 0.07 1.87 4.16; H -1.70 2.19 4.26; H -1.06 0.52 4.40; C -1.00 1.28 2.40; O -0.14 0.46 1.96; C -1.96 1.98 1.65; H -2.62 2.65 2.21; C -2.16 1.91 0.26; C -3.26 2.75 -0.37; H -2.81 3.40 -1.13; H -3.79 3.36 0.37; H -3.96 2.08 -0.88; O -1.51 1.20 -0.56; C -2.19 -3.63 0.58; H -2.74 -3.61 -0.37; H -1.87 -4.65 0.80; H -2.88 -3.28 1.37; C -1.02 -2.67 0.49; O -1.36 -1.47 0.24; C 0.28 -3.15 0.68; H 0.38 -4.22 0.88; C 1.48 -2.41 0.66; C 2.79 -3.11 0.92; H 2.66 -4.17 1.14; H 3.44 -2.99 0.04; H 3.30 -2.61 1.77; O 1.59 -1.16 0.44; C 1.16 -0.83 -3.99; H 1.80 -1.90 -3.64; H 1.76 -0.34 -4.76; H 0.21 -1.24 -4.36; C 1.02 -0.11 -2.71; O 0.17 -0.61 -1.91; C 1.87 0.99 -2.44; H 2.53 1.30 -3.26; C 1.94 1.74 -1.26; C 2.88 2.92 -1.19; H 3.44 3.07 -2.12; H 3.59 2.76 -0.36; H 2.30 3.83 -0.96; O 1.28 1.54 -0.19; C 2.41 -3.02 -3.07; H 3.35 -2.62 -2.69; H 2.52 -3.74 -3.89; H 1.69 -3.31 -2.30"}], "lowest_complexes_found": [{"what": "the reactants' complex", "enthalpy_over_the_free_reactants_at_298_K_kJ_mol": {"ωB97M-V": -8.2, "PW6B95-D3(BJ)": -7.7, "PBE0-D3(BJ)": -8.8, "r²SCAN-D4": -7.1, "range": "1.7 kJ/mol, of values near zero", "signs": "agree"}, "entropy_at_298_K_J_mol_K": -93.4, "parting": ["C–H 1.10 Å, order 0.95"], "forming": ["C–H 2.97 Å, order 0.00"], "charge_on_the_first_reactants_atoms_e": 0.02, "spin_on_them": 0.03}]}], "rates": {"°C": [100, 200, 300, 400], "log10_rate_constant_cm3_per_molecule_and_s": {"ωB97M-V": [-17.8, -16.9, -16.2, -15.7], "PW6B95-D3(BJ)": [-16.3, -15.7, -15.2, -14.9], "PBE0-D3(BJ)": [-15.6, -15.2, -14.8, -14.5], "r²SCAN-D4": [-15.4, -15.0, -14.6, -14.3], "range": [2.4, 1.9, 1.6, 1.4]}, "ωB97M-V_log10_chance_per_collision": [-8.6, -7.7, -7.1, -6.6], "ωB97M-V_limited_at_300_°C_by": "a saddle", "ωB97M-V_tunnelling_factor_at_the_highest_saddle": [8.4, 3.5, 2.3, 1.8]}, "run_times": ["search over shapes, conformers and spins, with the learned potential OrbMol-v2, 2 runs (42 to 43 atoms): 336 to 371 s each on 16 vCPUs (AMD EPYC).", "ωB97X-D3(BJ) relaxations and vibrations, and single points in four functionals, in PySCF, 2 runs (42 to 43 atoms): 17,334 to 22,682 s each on 32 vCPUs (AMD EPYC).", "search over shapes, conformers and spins, with the learned potential OrbMol-v2, 2 runs (4 to 5 atoms): 9 to 13 s each on 4 vCPUs (AMD EPYC, Intel Xeon).", "ωB97X-D3(BJ) relaxations and vibrations, and single points in four functionals, in PySCF, 2 runs (4 to 5 atoms): 15 to 17 s each on 4 vCPUs (AMD EPYC).", "search for a reaction's path, with the learned potential OrbMol-v2 (47 atoms): 1,241 s on 16 vCPUs (Intel Xeon).", "ωB97X-D3(BJ) saddle search and vibrations, and single points in four functionals, in PySCF (47 atoms): 32,847 s on 32 vCPUs (AMD EPYC).", "ωB97X-D3(BJ) relaxation of a complex, its vibrations, and single points in four functionals, in PySCF (47 atoms): 38,023 s on 32 vCPUs (Intel Xeon).", "search for a reaction's path, with the learned potential OrbMol-v2 (47 atoms): 1,482 s on 32 vCPUs (AMD EPYC)."]}